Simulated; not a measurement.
{"material": "R-3m SrZrN₂(10-14) on Fd-3m Gd₂Sn₂O₇(110)", "family": "junctions of semiconductors and insulators", "design": {"substrate": "Gd2Sn2O7", "film": "SrZrN2", "fit": 1}, "method": "One abrupt interface between two stoichiometric slabs in vacuum, at 0 K, with the film strained to the substrate. Indices are on the axes of each space group's standard setting. Each crystal was relaxed beforehand in r²SCAN+rVV10 in VASP. The learned potential PET-MAD ranked its faces and endings, and with D3 chose the arrangement, and but for magnetic metals and some other magnets set the film's thinning and inner displacements and each slab's far face, which DFT holds as they are. r²SCAN+rVV10 in our DFT code (PAW, 480 eV, dipole correction) relaxed up to 6 Å on each side of the interface, and the same atoms of each slab alone, for up to three pairs of endings. The values are those of the pair with the highest work of separation less the cost of its two cuts, which is the potential's less what the bare slabs gain in DFT. Band edges are those of the unstrained bulk crystals in HSE06, plus any spin–orbit shift, lined up by the atoms' potentials in each slab's middle, and followed to the interface along any field there. The spin–orbit shifts of Gd₂Sn₂O₇ and SrZrN₂ are from r²SCAN in VASP. A bare slab's levels follow its field only until a band edge reaches the Fermi level, but the dipole follows it all the way, as the joined cell's levels do.", "check_against_measurements": {"summary": "The valence offsets were compared with published measurements on 103 pairs, whatever face was measured, and the conduction offsets on 40, many of them derived from measured gaps. They were 0.91 and 0.93 eV off (root mean square). Half of the valence offsets were within 0.38 eV, but 19 missed by over 1 eV, and the worst by 3.9 eV. Sorted afterwards, those with a face that is said to be made neutral by a partly filled plane, or with a warning of a field, did no better than predicting no change, and those with a gap of over 6 eV were about 1.2 eV off. The work and the dipole are unchecked. About a fifth of the library was added after this comparison: most of its magnets, ordered alloys and semimetals, every crystal of over 24 atoms, and those with Pr, Nd or a noble gas.", "properties": {"valence offset": {"bar": "missed, with a mean error in a change of 0.92 eV, against a bar of 0.35 and 1.76 for predicting no change", "least_change_taken_as_resolved": "0.95 eV"}, "conduction offset": {"bar": "missed, with a mean error in a change of 0.70 eV, against a bar of 0.35 and 1.42 for predicting no change", "least_change_taken_as_resolved": "0.95 eV"}}}, "known_limit": "Where our DFT code holds a lanthanide's 4f shell in the core, it uses pslibrary's PAW files with an added f projector. That projector was set by agreement with VASP, so a repeat in VASP isn't wholly independent. Our DFT code often warns that a k-mesh, which is shifted off Γ, lacks the crystal's symmetry. For 107 bulk crystals with that warning, the HSE06 gaps were within 0.1 eV of VASP's. Its effect on the slabs is untested.", "warnings": ["The 4f electrons of Gd are held in the core, as for a trivalent atom, by pslibrary's PAW files with an added f projector that was set by agreement with VASP.", "Nothing tests how far the two crystals would react in time, or whether this interface could be grown. Other faces, endings or oxygen contents can give very different values."], "caution": "Some of these results are doubtful; see the notes after them.", "substrate": {"formula": "Gd2Sn2O7", "space_group": "Fd-3m", "lattice_lengths_A": [10.43, 10.43, 10.43], "face": "(110)", "cells_in_the_ending": 1, "outer_planes_before_relaxing": "GdSnO₂, O₂ at 0.6 Å, Gd₂Sn₂O₆ at 2.1 Å (the cut goes through a plane of Gd₂Sn₂O₄, and leaves it partly filled, with GdSnO₂)", "on_the_relaxed_bare_face": "each element's outermost atom lies at a depth of 0.0 Å for O, 0.3 Å for Sn and 0.3 Å for Gd", "hse06_gap_eV": 4.55, "r2scan_rvv10_gap_without_spin_orbit_coupling_eV": 3.6, "spin_orbit_coupling_included": true, "bare_ionisation_energy_eV": 7.08, "bare_electron_affinity_eV": 2.53}, "film": {"formula": "SrZrN2", "space_group": "R-3m", "lattice_lengths_A": [3.37, 3.37, 17.731], "face": "(10-14)", "cells_in_the_ending": 1, "outer_planes_before_relaxing": "SrZrN, N at 0.3 Å, SrZrN at 2.5 Å, N at 2.8 Å", "on_the_relaxed_bare_face": "each element's outermost atom lies at a depth of 0.0 Å for Sr, 0.2 Å for N and 0.4 Å for Zr", "note": "The lattice lengths are the unstrained crystal's, and the bare levels the strained film's.", "hse06_gap_eV": 1.15, "r2scan_rvv10_gap_without_spin_orbit_coupling_eV": 0.6, "spin_orbit_coupling_included": true, "bare_ionisation_energy_eV": null, "bare_electron_affinity_eV": null}, "fit": "3 cells of SrZrN₂(10-14) on 1 of Gd₂Sn₂O₇(110), with [20-2-1] along [1-10], in 76.9 Å² and 230 atoms; the film is strained by +4.2% and +3.2% in the plane and −1.5% along its normal", "values": {"valence_offset_eV": 2.28, "conduction_offset_eV": -1.13, "work_of_separation_J_per_m2": 1.54, "shortest_distance_across_A": 2.04, "interface_dipole_eV": -0.84, "alignment": "straddling (type I), with the lower conduction edge in SrZrN₂ and the higher valence edge in SrZrN₂"}, "standard_errors": {"valence_offset_eV": 0.06, "conduction_offset_eV": 0.06, "interface_dipole_eV": 0.06}, "definitions": {"valence_offset_eV": "The film's valence edge less the substrate's.", "conduction_offset_eV": "The film's conduction edge less the substrate's.", "work_of_separation_J_per_m2": "The energy to part the interface into two relaxed slabs, with the film still strained.", "shortest_distance_across_A": "The shortest distance between an atom of the substrate and one of the film.", "interface_dipole_eV": "How far joining raises the film's levels against the substrate's, from where a common vacuum level puts them.", "standard_errors": "Rough allowances for tied endings, a field in a slab, charge in r²SCAN's bands or a semimetal's gap on the k-mesh. They aren't statistical, and leave out the method's own error."}, "search": ["the learned potential PET-MAD, with D3's dispersion, relaxed 32 placings, and has a work of separation of 1.70 J/m² for this one", "Gd₂Sn₂O₇ ends, before relaxing and in one cell of its face, in GdSnO₂, O₂ at 0.6 Å, Gd₂Sn₂O₆ at 2.1 Å (the cut goes through a plane of Gd₂Sn₂O₄, and leaves it partly filled, with GdSnO₂)", "SrZrN₂ ends, before relaxing and in one cell of its face, in SrZrN, N at 0.3 Å, SrZrN at 2.5 Å, N at 2.8 Å", "the potential has no spin, and was given Y in place of Gd"], "other_endings": [], "bonding": "shortest distance across 2.04 Å (N–Sn, the film's atom first); contacts within 1.17 times their covalent radii and 0.7 Å of both atoms' shortest: N–Sn 1.3 per nm² at 2.04 Å, Zr–O 2.6 per nm² at 2.16–2.50 Å, Sr–O 2.6 per nm² at 2.30–2.46 Å, N–Gd 1.3 per nm² at 2.42 Å", "structure": {"cell_A": [[7.375, 0.0, 0.0], [0.0, 10.43, 0.0], [0.0, 0.0, 56.0]], "symbols": "O O Gd Sn O O Gd Gd Sn Sn O O O O O O O O O O Gd Gd Sn Sn O O O O Gd Gd Sn Sn O O O O O O O O O O Gd Gd Sn Sn O O O O Gd Gd Sn Sn O O O O O O O O O O Gd Gd Sn Sn O O O O Gd Gd Sn Sn O O O O O O O O O O Gd Gd Sn Sn O O O O Gd Gd Sn Sn O O O O O O O O Gd Sn O O N Sr Zr N N Sr Zr N N Sr Zr N N Sr Zr N N Sr Zr N N Sr Zr N N Sr Zr N N Sr Zr N N Sr Zr N N Sr Zr N N Sr Zr N N Sr Zr N N Sr Zr N N Sr Zr N N Sr Zr N N Sr Zr N N Sr Zr N N Sr Zr N N Sr Zr N N Sr Zr N N Sr Zr N N Sr Zr N N Sr Zr N N Sr Zr N N Sr Zr N N Sr Zr N N Sr Zr N N Sr Zr N N Sr Zr N N Sr Zr N", "substrate_atoms": 110, "positions_from_the_learned_potential_A": [[5.66, 2.61, 6.78], [1.72, 2.61, 6.78], [3.69, 3.91, 7.08], [7.37, 3.71, 7.04], [1.5, 5.18, 7.2], [5.88, 5.18, 7.2], [1.85, 1.31, 8.81], [5.52, 1.32, 8.8], [1.76, 6.42, 8.77], [5.62, 6.42, 8.77], [3.69, 2.79, 8.85], [7.37, 0.16, 8.89], [7.37, 7.39, 8.74], [3.69, 5.89, 8.43], [7.37, 2.98, 8.88], [3.69, 10.33, 8.72], [1.62, 5.19, 10.36], [2.15, 7.84, 10.19], [5.23, 7.84, 10.19], [5.76, 5.19, 10.36], [7.37, 9.18, 10.51], [3.69, 3.81, 10.75], [0.0, 3.9, 10.65], [3.69, 9.18, 10.46], [5.79, 2.62, 10.92], [5.26, 10.4, 10.92], [2.11, 10.4, 10.92], [1.59, 2.62, 10.92], [5.53, 6.52, 12.44], [1.84, 6.52, 12.44], [5.53, 1.3, 12.44], [1.84, 1.3, 12.44], [0.0, 7.82, 12.44], [3.69, 5.21, 12.44], [3.69, 2.21, 12.44], [0.0, 0.4, 12.44], [3.69, 8.22, 12.44], [0.0, 4.82, 12.44], [5.25, 0.0, 14.01], [5.81, 2.61, 14.01], [1.56, 2.61, 14.01], [2.12, 0.0, 14.01], [3.69, 3.91, 14.29], [0.0, 9.13, 14.29], [3.69, 9.13, 14.29], [0.0, 3.91, 14.29], [2.12, 7.82, 14.57], [1.56, 5.21, 14.57], [5.81, 5.21, 14.57], [5.25, 7.82, 14.57], [1.84, 1.3, 16.13], [5.53, 1.3, 16.13], [1.84, 6.52, 16.13], [5.53, 6.52, 16.13], [3.69, 2.61, 16.13], [0.0, 0.0, 16.13], [0.0, 7.43, 16.13], [3.69, 5.61, 16.13], [0.0, 3.0, 16.13], [3.69, 10.03, 16.13], [1.56, 5.21, 17.69], [2.12, 7.82, 17.69], [5.25, 7.82, 17.69], [5.81, 5.21, 17.69], [0.0, 9.13, 17.97], [3.69, 3.91, 17.97], [0.0, 3.91, 17.97], [3.69, 9.13, 17.97], [5.81, 2.61, 18.26], [5.25, 0.0, 18.26], [2.12, 0.0, 18.26], [1.56, 2.61, 18.26], [5.53, 6.57, 19.74], [1.86, 6.58, 19.74], [5.55, 1.28, 19.78], [1.82, 1.28, 19.78], [0.0, 7.83, 19.84], [3.69, 5.26, 19.74], [3.68, 2.2, 19.78], [7.37, 0.37, 19.81], [3.71, 8.23, 19.9], [7.37, 4.88, 19.81], [5.25, 0.0, 21.36], [5.83, 2.63, 21.28], [1.54, 2.62, 21.32], [2.14, 10.41, 21.32], [3.71, 3.81, 21.41], [0.0, 9.19, 21.76], [3.69, 9.19, 21.83], [7.36, 3.94, 21.6], [2.12, 7.88, 22.08], [1.67, 5.17, 21.87], [5.72, 5.22, 21.93], [5.27, 7.91, 22.16], [1.9, 1.35, 23.31], [5.52, 1.33, 23.37], [1.78, 6.41, 23.42], [5.62, 6.45, 23.52], [3.75, 2.79, 23.28], [0.03, 0.2, 23.36], [0.03, 7.36, 23.64], [3.7, 6.0, 23.9], [7.23, 3.16, 23.46], [3.66, 10.3, 23.6], [1.52, 5.2, 25.03], [5.81, 5.26, 25.21], [3.74, 3.93, 25.13], [0.01, 3.75, 25.35], [5.52, 2.42, 25.45], [1.82, 2.54, 25.23], [3.72, 5.67, 49.05], [1.42, 3.97, 49.22], [5.15, 3.77, 48.86], [6.82, 5.77, 48.85], [5.29, 3.79, 46.79], [3.17, 5.56, 46.65], [6.98, 5.78, 46.68], [1.1, 3.89, 46.54], [7.01, 5.76, 44.42], [4.91, 3.93, 44.26], [1.24, 3.81, 44.25], [2.8, 5.73, 44.1], [1.3, 4.03, 42.02], [6.58, 5.67, 41.86], [2.91, 5.55, 41.85], [4.47, 4.0, 41.7], [2.98, 5.76, 39.62], [0.88, 3.93, 39.46], [4.58, 3.81, 39.45], [6.15, 5.73, 39.3], [4.65, 4.03, 37.22], [2.55, 5.67, 37.06], [6.25, 5.55, 37.05], [0.44, 4.0, 36.9], [6.32, 5.76, 34.82], [4.23, 3.93, 34.66], [0.55, 3.81, 34.65], [2.12, 5.73, 34.5], [0.62, 4.03, 32.42], [5.9, 5.67, 32.26], [2.22, 5.55, 32.25], [3.79, 4.0, 32.1], [2.32, 5.74, 30.02], [0.23, 3.89, 29.8], [3.98, 3.96, 29.71], [5.48, 5.59, 29.68], [3.85, 4.03, 27.58], [1.97, 2.07, 27.46], [5.63, 1.89, 27.48], [7.26, 3.87, 27.4], [3.72, 9.15, 49.05], [1.42, 7.45, 49.22], [5.15, 7.24, 48.86], [6.82, 9.24, 48.85], [5.29, 7.26, 46.79], [3.17, 9.04, 46.65], [6.98, 9.26, 46.68], [1.1, 7.36, 46.54], [7.01, 9.24, 44.42], [4.91, 7.41, 44.26], [1.24, 7.29, 44.25], [2.8, 9.21, 44.1], [1.3, 7.5, 42.02], [6.58, 9.15, 41.86], [2.91, 9.03, 41.85], [4.47, 7.47, 41.7], [2.98, 9.24, 39.62], [0.88, 7.41, 39.46], [4.58, 7.29, 39.45], [6.15, 9.21, 39.3], [4.65, 7.5, 37.22], [2.55, 9.15, 37.06], [6.25, 9.03, 37.05], [0.44, 7.47, 36.9], [6.32, 9.24, 34.82], [4.23, 7.41, 34.66], [0.55, 7.29, 34.65], [2.12, 9.21, 34.5], [0.62, 7.5, 32.42], [5.9, 9.15, 32.26], [2.22, 9.03, 32.25], [3.79, 7.47, 32.1], [2.32, 9.1, 29.99], [0.24, 7.37, 29.89], [3.78, 7.42, 29.87], [5.5, 9.11, 29.78], [4.05, 7.43, 27.66], [1.9, 5.78, 27.35], [5.58, 5.87, 27.52], [7.02, 7.4, 27.51], [3.72, 2.2, 49.05], [1.42, 0.5, 49.22], [5.15, 0.29, 48.86], [6.82, 2.29, 48.85], [5.29, 0.31, 46.79], [3.17, 2.08, 46.65], [6.98, 2.31, 46.68], [1.1, 0.41, 46.54], [7.01, 2.29, 44.42], [4.91, 0.46, 44.26], [1.24, 0.33, 44.25], [2.8, 2.26, 44.1], [1.3, 0.55, 42.02], [6.58, 2.19, 41.86], [2.91, 2.07, 41.85], [4.47, 0.52, 41.7], [2.98, 2.29, 39.62], [0.88, 0.46, 39.46], [4.58, 0.33, 39.45], [6.15, 2.26, 39.3], [4.65, 0.55, 37.22], [2.55, 2.19, 37.06], [6.25, 2.07, 37.05], [0.44, 0.52, 36.9], [6.32, 2.29, 34.82], [4.23, 0.46, 34.66], [0.55, 0.33, 34.65], [2.12, 2.26, 34.5], [0.62, 0.55, 32.42], [5.9, 2.19, 32.26], [2.22, 2.07, 32.25], [3.79, 0.52, 32.1], [2.31, 2.09, 30.04], [0.27, 0.38, 29.9], [3.86, 0.52, 29.88], [5.41, 2.21, 29.72], [4.07, 0.38, 27.71], [2.04, 9.2, 27.14], [5.62, 9.11, 27.72], [7.06, 0.37, 27.52]], "relaxed_positions_A": [[5.66, 2.61, 6.78], [1.72, 2.61, 6.78], [3.69, 3.91, 7.08], [7.37, 3.71, 7.04], [1.5, 5.18, 7.2], [5.88, 5.18, 7.2], [1.85, 1.31, 8.81], [5.52, 1.32, 8.8], [1.76, 6.42, 8.77], [5.62, 6.42, 8.77], [3.69, 2.79, 8.85], [7.37, 0.16, 8.89], [7.37, 7.39, 8.74], [3.69, 5.89, 8.43], [7.37, 2.98, 8.88], [3.69, 10.33, 8.72], [1.62, 5.19, 10.36], [2.15, 7.84, 10.19], [5.23, 7.84, 10.19], [5.76, 5.19, 10.36], [7.37, 9.18, 10.51], [3.69, 3.81, 10.75], [0.0, 3.9, 10.65], [3.69, 9.18, 10.46], [5.79, 2.62, 10.92], [5.26, 10.4, 10.92], [2.11, 10.4, 10.92], [1.59, 2.62, 10.92], [5.53, 6.52, 12.44], [1.84, 6.52, 12.44], [5.53, 1.3, 12.44], [1.84, 1.3, 12.44], [0.0, 7.82, 12.44], [3.69, 5.21, 12.44], [3.69, 2.21, 12.44], [0.0, 0.4, 12.44], [3.69, 8.22, 12.44], [0.0, 4.82, 12.44], [5.25, 0.0, 14.01], [5.81, 2.61, 14.01], [1.56, 2.61, 14.01], [2.12, 0.0, 14.01], [3.69, 3.91, 14.29], [0.0, 9.13, 14.29], [3.69, 9.13, 14.29], [0.0, 3.91, 14.29], [2.12, 7.82, 14.57], [1.56, 5.21, 14.57], [5.81, 5.21, 14.57], [5.25, 7.82, 14.57], [1.84, 1.3, 16.13], [5.53, 1.3, 16.13], [1.84, 6.52, 16.13], [5.53, 6.52, 16.13], [3.69, 2.61, 16.13], [0.0, 0.0, 16.13], [0.0, 7.43, 16.13], [3.69, 5.61, 16.13], [0.0, 3.0, 16.13], [3.69, 10.03, 16.13], [1.56, 5.21, 17.69], [2.12, 7.82, 17.69], [5.25, 7.82, 17.69], [5.81, 5.21, 17.69], [0.0, 9.13, 17.97], [3.69, 3.91, 17.97], [0.0, 3.91, 17.97], [3.69, 9.13, 17.97], [5.81, 2.61, 18.26], [5.25, 0.0, 18.26], [2.12, 0.0, 18.26], [1.56, 2.61, 18.26], [5.52, 6.59, 19.81], [1.86, 6.58, 19.8], [5.55, 1.27, 19.8], [1.82, 1.28, 19.8], [0.0, 7.84, 19.85], [3.69, 5.27, 19.75], [3.68, 2.19, 19.79], [7.37, 0.39, 19.78], [3.7, 8.25, 19.89], [7.37, 4.85, 19.82], [5.26, -0.02, 21.35], [5.84, 2.61, 21.31], [1.54, 2.61, 21.33], [2.12, 10.39, 21.31], [3.71, 3.8, 21.46], [0.0, 9.17, 21.8], [3.69, 9.19, 21.83], [7.36, 3.93, 21.63], [2.13, 7.85, 22.07], [1.65, 5.18, 21.9], [5.74, 5.21, 21.95], [5.25, 7.87, 22.12], [1.88, 1.38, 23.38], [5.51, 1.32, 23.46], [1.78, 6.42, 23.45], [5.61, 6.45, 23.53], [3.74, 2.77, 23.33], [0.03, 0.17, 23.42], [0.02, 7.37, 23.55], [3.69, 6.01, 23.89], [7.27, 3.15, 23.49], [3.65, 10.28, 23.59], [1.51, 5.25, 25.06], [5.83, 5.29, 25.2], [3.76, 3.96, 25.21], [0.0, 3.77, 25.41], [5.55, 2.45, 25.49], [1.81, 2.57, 25.3], [3.74, 5.67, 49.12], [1.44, 3.96, 49.29], [5.16, 3.76, 48.92], [6.84, 5.76, 48.91], [5.3, 3.78, 46.85], [3.19, 5.55, 46.71], [6.99, 5.77, 46.74], [1.12, 3.88, 46.6], [7.02, 5.76, 44.48], [4.93, 3.92, 44.33], [1.25, 3.8, 44.31], [2.82, 5.72, 44.17], [1.32, 4.02, 42.08], [6.6, 5.66, 41.93], [2.92, 5.54, 41.91], [4.49, 3.99, 41.77], [2.99, 5.76, 39.68], [0.9, 3.92, 39.53], [4.6, 3.8, 39.51], [6.16, 5.72, 39.37], [4.67, 4.02, 37.28], [2.57, 5.66, 37.13], [6.27, 5.54, 37.11], [0.46, 3.99, 36.97], [6.34, 5.76, 34.88], [4.24, 3.92, 34.73], [0.57, 3.8, 34.71], [2.13, 5.72, 34.57], [0.64, 4.02, 32.48], [5.91, 5.66, 32.33], [2.24, 5.54, 32.31], [3.8, 3.99, 32.17], [2.35, 5.7, 30.07], [0.22, 3.88, 29.87], [3.92, 3.93, 29.82], [5.47, 5.62, 29.73], [3.86, 4.03, 27.63], [1.96, 2.06, 27.53], [5.61, 1.88, 27.57], [7.26, 3.93, 27.45], [3.74, 9.14, 49.12], [1.44, 7.44, 49.29], [5.16, 7.24, 48.92], [6.84, 9.24, 48.91], [5.3, 7.26, 46.85], [3.19, 9.03, 46.71], [6.99, 9.25, 46.74], [1.12, 7.35, 46.6], [7.02, 9.23, 44.48], [4.93, 7.4, 44.33], [1.25, 7.28, 44.31], [2.82, 9.2, 44.17], [1.32, 7.49, 42.08], [6.6, 9.14, 41.93], [2.92, 9.02, 41.91], [4.49, 7.46, 41.77], [2.99, 9.23, 39.68], [0.9, 7.4, 39.53], [4.6, 7.28, 39.51], [6.16, 9.2, 39.37], [4.67, 7.49, 37.28], [2.57, 9.14, 37.13], [6.27, 9.02, 37.11], [0.46, 7.46, 36.97], [6.34, 9.23, 34.88], [4.24, 7.4, 34.73], [0.57, 7.28, 34.71], [2.13, 9.2, 34.57], [0.64, 7.49, 32.48], [5.91, 9.14, 32.33], [2.24, 9.02, 32.31], [3.8, 7.46, 32.17], [2.35, 9.1, 30.04], [0.28, 7.36, 29.97], [3.82, 7.39, 29.95], [5.51, 9.11, 29.84], [4.06, 7.44, 27.72], [1.9, 5.78, 27.43], [5.59, 5.86, 27.62], [7.03, 7.41, 27.58], [3.74, 2.19, 49.12], [1.44, 0.49, 49.29], [5.16, 0.28, 48.92], [6.84, 2.28, 48.91], [5.3, 0.3, 46.85], [3.19, 2.07, 46.71], [6.99, 2.3, 46.74], [1.12, 0.4, 46.6], [7.02, 2.28, 44.48], [4.93, 0.45, 44.33], [1.25, 0.33, 44.31], [2.82, 2.25, 44.17], [1.32, 0.54, 42.08], [6.6, 2.19, 41.93], [2.92, 2.06, 41.91], [4.49, 0.51, 41.77], [2.99, 2.28, 39.68], [0.9, 0.45, 39.53], [4.6, 0.33, 39.51], [6.16, 2.25, 39.37], [4.67, 0.54, 37.28], [2.57, 2.19, 37.13], [6.27, 2.06, 37.11], [0.46, 0.51, 36.97], [6.34, 2.28, 34.88], [4.24, 0.45, 34.73], [0.57, 0.33, 34.71], [2.13, 2.25, 34.57], [0.64, 0.54, 32.48], [5.91, 2.19, 32.33], [2.24, 2.06, 32.31], [3.8, 0.51, 32.17], [2.36, 2.13, 30.09], [0.3, 0.38, 29.97], [3.88, 0.49, 29.96], [5.43, 2.19, 29.76], [4.06, 0.39, 27.75], [2.12, 9.16, 27.24], [5.67, 9.09, 27.79], [7.05, 0.39, 27.58]], "largest_force_eV_per_A": 0.074}, "notes_on_the_results": {"warnings": ["Gd₂Sn₂O₇'s bare levels, and so the dipole, are those of its partly filled plane, and may be far from a real surface's. So may the line-up, where the crystals hardly bond.", "The slab of SrZrN₂ carries a field, by which its levels are put 0.38 eV lower at the interface than in its middle. The values are less sure for that."], "why_null": "Values of bare_ionisation_energy_eV and bare_electron_affinity_eV that aren't known to be sound are left out."}, "run_times": ["structure search with the learned potential PET-MAD and D3 (230 atoms): 736 s on 16 vCPUs (AMD EPYC).", "r²SCAN+rVV10 potentials and edges of a bulk crystal in our DFT code (22 atoms): 8 s on 16 vCPUs (AMD EPYC).", "HSE06 band edges of a bulk crystal in our DFT code (22 atoms): 67 s on 60 vCPUs (AMD EPYC).", "r²SCAN+rVV10 potentials and edges of a bulk crystal in our DFT code (4 atoms): 5 s on 16 vCPUs (AMD EPYC).", "HSE06 band edges of a bulk crystal in our DFT code (4 atoms): 13 s on 16 vCPUs (AMD EPYC).", "r²SCAN+rVV10 relaxation of a slab in our DFT code, 3 runs (110 to 230 atoms): 247 to 11,018 s each on 16 vCPUs (AMD EPYC, Intel Xeon).", "r²SCAN+rVV10 single point of a slab in our DFT code, 2 runs (110 to 230 atoms): 107 to 2,802 s each on 16 vCPUs (AMD EPYC).", "r²SCAN+rVV10 relaxation of a slab in our DFT code (120 atoms): 67 s on 16 vCPUs (AMD EPYC).", "r²SCAN+rVV10 single point of a slab in our DFT code (120 atoms): 65 s on 16 vCPUs (AMD EPYC).", "HSE06 band edges of Gd₂Sn₂O₇, at listed points and over the zone, in our DFT code (22 atoms): 43 s on 16 vCPUs (Intel Xeon).", "HSE06 band edges of SrZrN₂, at listed points and over the zone, in our DFT code (4 atoms): 11 s on 16 vCPUs (AMD EPYC)."]}